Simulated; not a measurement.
{"formula": "Nb3MoS6", "space_group": "P6_322", "property": "orbital make-up of the electronic states", "method": {"name": "r²SCAN, with Löwdin's projections of the states", "program": "our DFT code", "known_error": "In our tests on 61 crystals, our DFT code and VASP agreed within 0.05 eV on a centre and 1 point on a share nine times in ten, but another choice of orbitals often changes a share by 10 to 60% of itself, and typically moves a centre by 0.1 eV, or by 0.3 for an early metal's d and 0.7 for a metal's p."}, "notes": ["Our DFT code projects the states on free atoms' orbitals, made orthogonal by Löwdin's method, and our own script averages over energy, so counts and shares are approximate.", "A shell's centre is the mean energy of the middle 80% of its filled states, over all its element's atoms, and its marks are the means around their 10% and 90% points. Its count includes its share of the bonds, so a formally empty shell has one too.", "Energies are from the Fermi level, and states are counted down to −17 eV. A shell may have gaps between its marks, so its centre is a mean and needn't be a level. Weight in a distant band can pull a mark far out, and the centre too.", "Densities of states are of both spins, and are converged to about 5%, except beside narrow peaks and in dips. Those at the Fermi level are averaged over about 0.1 eV, so beside a steep edge they take in its tail.", "The rest of the states lies in shells that aren't named, such as most elements' outer s, or in no orbital, as between the atoms. Most metals' empty p shells aren't projected on, so their neighbours' counts and shares take in part of that weight.", "The remaining notes are on the crystal's structure and ground state.", "r²SCAN can give a metal moments that are too large, or that the real one lacks, and can choose the wrong order."], "caution": "The crystal's structure or ground state is in some doubt; see the notes after the results.", "structure": {"cell": {"a": 5.798, "c": 12.294}, "sites": [["Nb", "2a", 0, 0, 0], ["Nb", "4f", "1/3", "2/3", 0.5029], ["Mo", "2c", "1/3", "2/3", 0.25], ["S", "12i", 0.0036, 0.335, 0.1275]], "relaxed_in": "r²SCAN", "starting_structure": "a guess, made by putting other elements into another crystal's structure, and relaxing or resizing it with learned potentials"}, "values": {"filled_shells": {"Nb 4d": {"electrons_per_atom": 4.2, "centre_eV": -3.7, "lower_mark_eV": null, "upper_mark_eV": -1.1}, "Mo 4d": {"electrons_per_atom": 5.2, "centre_eV": -3.08, "lower_mark_eV": -8.2, "upper_mark_eV": -0.4}, "S 3p": {"electrons_per_atom": 4.4, "centre_eV": -4.75, "lower_mark_eV": -6.7, "upper_mark_eV": -2.8}}, "states_at_the_fermi_level_per_eV_per_atom": 0.093, "mean_states_per_eV_per_atom_in_ranges_from_the_fermi_level": {"−1.5 to 0 eV": 0.42, "−0.3 to 0 eV": 0.21, "0 to 0.3 eV": 0.34, "0 to 1.5 eV": 0.44}, "shares_at_the_fermi_level_percent": {"Mo 4d": 54, "Nb 4d": 26, "S 3p": 14, "the rest": 6}, "states_at_the_fermi_level_per_eV_per_atom_of_its_element": {"Nb 4d": 0.082, "Mo 4d": 0.5, "S 3p": 0.021}}, "ground_state": {"method": "r²SCAN", "program": "our DFT code", "energy_above_hull_meV_per_atom": 24, "magnetic_order": "antiferromagnetic"}, "notes_on_the_results": {"notes": ["Part of Nb 4d lies far down, among the s bands, which pull its lower mark down to −9.7 eV, so that isn't given as a value.", "Within 1.5 eV of the Fermi level the density of states, per eV and atom and averaged over about 0.1 eV, is highest (0.96) at −1.45 eV. It stays above half of that from −1.68 to −1.02 eV, which reaches beyond those 1.5 eV. Within 1.5 eV of the Fermi level it is lowest (0.090) at −0.05 eV.", "The remaining notes are on the crystal's structure and ground state.", "The ground state's bands, in r²SCAN, touch or overlap only slightly, and that functional can close a real gap."]}, "run_times": {"this_property": ["Our DFT code, r²SCAN single point with density of states (40 atoms, 72 k-points, 504-point k-mesh for the density of states, spin-polarised): 17 min on 16 vCPUs (AMD EPYC)."]}}